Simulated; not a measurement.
{"material": "P4₂/mnm TaO₂(100) on P-3m1 Bi₄GeTe₇(0001)", "family": "metals on semiconductors and insulators", "design": {"substrate": "Bi4GeTe7", "film": "TaO2", "fit": 1}, "method": "Our DFT code. r²SCAN+rVV10 with PAW at 480 eV and a dipole correction, on two stoichiometric slabs that meet at one interface, in vacuum. A metal's slab is about 12 Å thick, and another's about 18 to 22 Å, or less in the densest crystals. The learned potential PET-MAD, with D3, thins the strained film, relaxes each slab's far face, and searches the placings of a few stored endings. It moves a magnetic metal, and some other magnets, only as a whole, and those thin as a usual metal does. For up to three pairs of endings, DFT then relaxes up to 6 Å on each side of the interface, with the rest of the film rigid, and the same atoms of each slab alone. The values are those of the pair with the highest work of separation less the cost of its two cuts, which is the potential's less what the bare slabs gain in DFT. Band edges are the unstrained bulk crystals' in HSE06, plus spin–orbit shifts from r²SCAN in VASP where an element is as heavy as Cu (in a magnet, only with Se, Br, Te or I). They are lined up by the atoms' potentials in each slab's middle, and followed to the interface along any field there. Where a metal's carriers enter r²SCAN's own bands, they are read just behind the relaxed atoms. The crystals were relaxed once beforehand in VASP's r²SCAN+rVV10, and PET-MAD ranked their faces.", "check_against_measurements": {"summary": "The barriers were compared with published measurements on 249 pairs, whatever face was measured and with a pair's two barriers related by its measured gap, and were 0.45 eV off for electrons and 0.53 for holes (root mean square), with the largest misses on wide gaps. Their differences between two substrates under one metal beat predicting none, though for electrons only narrowly without the gaps of over 5 eV, but those between two metals on one substrate didn't: they were 0.44 eV off against 0.38, though 70% of those measured at 0.2 eV or more had the right sign. The works were compared with those of 62 pairs, mostly from liquid drops on ceramics or glass and then raised by 28% (the median by which the solid metals' calculated surface energies exceed their liquids' measured surface tensions), and were 0.76 J/m² too high on average, most of all on nitrides, SiC and diamond, and their differences were worse than predicting none (1.04 against 0.54 J/m²). The dipole is unchecked. Where two metals' barriers were calculated to differ by 0.65 eV or more, the measured difference was typically a third of that, so a ranking of metals is the calculation's, and may not hold in real contacts. The 25 electron barriers that were calculated at 0.6 eV or less, with 1.5 eV or more for holes, were 0.5 eV too low on average. About a fifth of the library was added after this comparison: most of its magnets, ordered alloys and semimetals, every crystal of over 24 atoms, and those with Pr, Nd or a noble gas. Eleven electron barriers with those metals, seven of them Cr's, were then 0.77 eV off, or 0.43 without Cr on BN, which was 2.2 eV too low. Three more were stopped unfinished.", "properties": {"electron barrier": {"bar": "missed, with an error in a change of substrate of 0.63 eV, against a bar of 0.40 and 1.31 for predicting no change", "least_change_taken_as_resolved": "0.65 eV"}, "hole barrier": {"bar": "missed, with an error in a change of substrate of 0.80 eV, against a bar of 0.40 and 1.71 for predicting no change", "least_change_taken_as_resolved": "0.8 eV"}}, "failed": {"a barrier's change between two metals on one substrate": "an error of 0.44 eV, against a bar of 0.40 and 0.38 for predicting no change", "work of separation": "an error in a change of 1.04 J/m², against a bar of 0.45 and 0.54 for predicting no change"}}, "known_limit": "Against measurements of liquid metals on crystals with a gap, this method's works of separation did worse than predicting no change. They are those of ideal, clean faces, and can be many times the measured ones, above all on diamond, SiC and nitrides.", "no_result": "The band edges of bulk Bi₄GeTe₇ couldn't be calculated, so no DFT was run on the interface. The electrons did not reach self-consistency.", "run_times": ["r²SCAN+rVV10 potentials and edges of a bulk crystal in our DFT code (12 atoms): 7 s on 16 vCPUs (AMD EPYC).", "HSE06 band edges of a bulk crystal in our DFT code (12 atoms): 29 s on 16 vCPUs (AMD EPYC).", "a step, with no result: 416 s on 16 vCPUs (AMD EPYC).", "structure search with the learned potential PET-MAD and D3 (177 atoms): 655 s on 16 vCPUs (AMD EPYC)."]}